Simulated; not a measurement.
{"reaction": "SiH3N(CH3)2 + SiF2 → CH3N(CH3)SiH2SiHF2", "what": "Insertion in the gas: SiF2 inserts into the Si–H bond.", "about": "One reaction of two uncharged molecules in the gas. The first is a precursor for atomic layer or chemical vapour deposition, a fragment of one or the product of its earlier exchanges, and the other a co-reactant, etchant, by-product or radical that it may meet. Such reactions run where doses overlap, and are only analogues of those on a surface. The reaction was listed by rule, so the same pair may react faster in another way, and its molecules may never have been made. Each is taken as a monomer, though some, such as BH3 and many of Al's, dimerise. Formulas show which atoms are joined, and no multiple bonds.", "method": {"program": "PySCF 2.15.1, in Gaussian basis sets with density fitting. Elements beyond Kr have scalar-relativistic core potentials, and lighter ones no relativity.", "search": "The learned potential OrbMol-v2 searched each molecule's shapes, conformers and spins. It sought the path from random guesses with the bonds half made, and by drawing the free molecules together, and followed each saddle down on both sides. Isomers of one complex are taken to interconvert freely.", "structures": "The lowest few forms of each molecule and the lowest path's saddles were relaxed in ωB97X-D3(BJ), in def2-TZVP with def2-SVP on C and H. So were that path's intermediates, and the reactants' complex and the deepest one where the potential binds them by over 34 kJ/mol, in one whole spin. That functional also gave the harmonic vibrations (by finite differences), the dipoles, the Mayer bond orders and the Hirshfeld charges, whose free atoms are spherical, spin-restricted Hartree–Fock ones.", "energies": "Single points on those structures in def2-TZVPD, with no counterpoise correction. ωB97M-V is the main method, and each molecule has the spin that is lowest in it. Open shells are unrestricted, and so is a singlet saddle, pair's complex or molecule with a partly filled d shell, where ωB97X-D3(BJ) finds that lower. Those states were tested for stability only in that functional, from which the others start. The d⁰ molecules of Cr, Ru and Os were tested too, unless a doubt says otherwise, but are taken as open shells only where all four functionals prefer that by 8 kJ/mol or more, since exact exchange favours it. Other singlet molecules are restricted and untested. r²SCAN has no exact exchange, and usually puts barriers too low. Spin–orbit coupling is left out, but for the levels of free O, OH and halogen atoms, which are from separate first-order PBE0 runs in our DFT code.", "CCSD(T)": "On restricted Hartree–Fock orbitals with a frozen core, in def2-TZVPP, plus MP2's change on going to def2-QZVPP. It isn't extrapolated to a complete basis. Transition metals' outer s and p shells, and the d shells of Ga to Br and In to I, are correlated in these valence bases with no counterpoise correction, which overbinds their saddles and complexes (by up to 26 kJ/mol, or 39%, in a few tests in MP2).", "thermal_terms": "Ideal gases at 1 bar, of rigid rotors with unscaled harmonic vibrations, each in one conformer. The entropy of modes under about 100 cm⁻¹ is damped by Grimme's formula. All the methods share these terms.", "rates": "Transition-state theory from the free reactants over each saddle, with Eckart's tunnelling. That is in series with their meeting, as hard spheres 5 Å across, and with the products' parting, by detailed balance with such a meeting (or for a single product, with its falling apart at kT/h). They're forward rates, in the limit of high pressure, with any complex in a steady state. An error of 10 kJ/mol changes one eightfold at 300 °C. The shared entropies' error can be tenfold too, and isn't in the spread."}, "known_errors": ["Against measurements on small molecules, ωB97M-V missed three of our five marks. Its reaction enthalpies are off by 7 kJ/mol on average (8%) in 27 cases with no transition metal, which passed, and by 20 (24%) in 14 with one, which missed. Its 16 rates of abstraction are off threefold on average, which passed. Its 12 other rates are off twentyfold, and their changes between like cases by 106%, which missed. The worst are its only two of transition metals: Ti(NMe2)4 with NH3 is ten million times too slow, for no known reason, and Fe(CO)4 with H2, which changes spin, 20,000 times too fast. Its 20 activation energies are off by 7 kJ/mol (42%), which missed. In that order CCSD(T), which lacks that Ti case, is off by 6%, 16%, elevenfold, eightfold and 21%. Four more cases have no calculated rate. Nearly all the rates are of silanes and germanes, and none is of Mo, W, Ru, Rh or Ir, nor of an exchange between centres, a silylation, an addition to an oxo or a transfer of O.", "In 47 random cases with a rate, most of them small, a separate search from other random starts gave one over ten times higher in 1 (2%), by 300,000 times, and over ten times lower in 2.", "DFT refines only the potential's lowest saddle for a stage, unless that fails. "], "molecules": {"SiH3N(CH3)2": {"spin": "singlet", "reacting_bonds": ["Si–H 1.49 Å, order 0.95"], "charges_e": ["Si +0.34"], "dipole_D": 1.06, "symmetry_number": 1}, "SiF2": {"spin": "singlet", "dipole_D": 1.09, "symmetry_number": 2}, "CH3N(CH3)SiH2SiHF2": {"spin": "singlet", "reacting_bonds": ["Si–Si 2.34 Å, order 0.91", "Si–H 1.48 Å, order 0.93"], "charges_e": ["Si +0.28", "Si +0.40"], "dipole_D": 1.59, "symmetry_number": 1}}, "the_parted_bond_in_the_product": "Si–H 3.33 Å, order 0.00", "reaction_enthalpy_at_298_K_kJ_mol": {"ωB97M-V": -102.6, "PW6B95-D3(BJ)": -118.1, "PBE0-D3(BJ)": -135.1, "r²SCAN-D4": -138.1, "CCSD(T)": -118.1, "range": "35.5 kJ/mol, 29% of their mean size", "signs": "agree"}, "of_which_zero_point_kJ_mol": 8.0, "reaction_entropy_at_298_K_J_mol_K": -167.1, "ωB97M-V_reaction_free_energy_at_1_bar_kJ_mol": {"100 °C": -39.4, "200 °C": -21.6, "300 °C": -3.8, "400 °C": 13.9}, "paths": [{"whole_spin": "singlet", "tries": 176, "path": "The lowest found. A lower one may exist.", "stages": [{"saddle_between": "the reactants' complex and the product, by descents in DFT", "imaginary_mode_cm-1": "411i", "enthalpy_over_the_free_reactants_at_298_K_kJ_mol": {"ωB97M-V": 76.0, "PW6B95-D3(BJ)": 55.2, "PBE0-D3(BJ)": 42.5, "r²SCAN-D4": 34.8, "CCSD(T)": 70.0, "range": "41.2 kJ/mol, 74% of their mean size", "signs": "agree"}, "of_which_zero_point_kJ_mol": 3.2, "entropy_at_298_K_J_mol_K": -172.9, "parting": ["Si–H 1.74 Å, order 0.43"], "forming": ["Si–Si 2.40 Å, order 0.79", "Si–H 1.75 Å, order 0.49"], "charge_on_the_first_reactants_atoms_e": 0.09, "structure_Å": "C 0.00 0.00 0.00; H -1.08 0.19 0.14; H 0.30 -0.83 0.66; H 0.15 -0.32 -1.04; N 0.80 1.18 0.29; C 0.72 1.61 1.68; H 1.33 2.50 1.83; H 1.10 0.81 2.34; H -0.32 1.84 1.98; Si 1.08 2.31 -0.96; H 1.55 1.63 -2.18; H 0.53 3.67 -1.90; H 1.99 3.29 -0.30; F -1.23 2.93 -3.48; Si -1.05 2.92 -1.88; F -1.85 4.22 -1.39"}], "lowest_complexes_found": [{"what": "the reactants' complex", "enthalpy_over_the_free_reactants_at_298_K_kJ_mol": {"ωB97M-V": -68.7, "PW6B95-D3(BJ)": -69.4, "PBE0-D3(BJ)": -73.9, "r²SCAN-D4": -77.3, "range": "8.6 kJ/mol, 12% of their mean size", "signs": "agree"}, "entropy_at_298_K_J_mol_K": -178.3, "parting": ["Si–H 1.47 Å, order 0.97"], "forming": ["Si–Si 3.18 Å, order 0.05", "Si–H 3.34 Å, order 0.00"], "other_bonds_between_the_two": ["N–Si 2.07 Å, order 0.51"], "charge_on_the_first_reactants_atoms_e": 0.28}]}], "rates": {"°C": [100, 200, 300, 400], "log10_rate_constant_cm3_per_molecule_and_s": {"ωB97M-V": [-26.1, -23.7, -22.2, -21.1], "PW6B95-D3(BJ)": [-23.2, -21.5, -20.3, -19.4], "PBE0-D3(BJ)": [-21.4, -20.1, -19.1, -18.5], "r²SCAN-D4": [-20.3, -19.2, -18.4, -17.9], "CCSD(T)": [-25.3, -23.1, -21.6, -20.6], "range": [5.8, 4.5, 3.8, 3.2]}, "ωB97M-V_log10_chance_per_collision": [-16.7, -14.4, -12.8, -11.8], "ωB97M-V_limited_at_300_°C_by": "a saddle", "ωB97M-V_tunnelling_factor_at_the_highest_saddle": [1.1, 1.1, 1.0, 1.0]}, "doubts": ["A single product has to lose its energy in collisions, so at a reactor's low pressure the rate can be far lower, or the product may fall apart in another way."], "run_times": ["search over shapes, conformers and spins, with the learned potential OrbMol-v2, 3 runs (3 to 16 atoms): 10 to 47 s each on 4 vCPUs (AMD EPYC).", "ωB97X-D3(BJ) relaxations and vibrations, and single points in four functionals, in PySCF, 2 runs (3 to 13 atoms): 40 to 245 s each on 4 vCPUs (AMD EPYC).", "ωB97X-D3(BJ) relaxations and vibrations, and single points in four functionals, in PySCF (16 atoms): 693 s on 8 vCPUs (AMD EPYC).", "search for a reaction's path, with the learned potential OrbMol-v2, 2 runs (16 atoms): 454 to 690 s each on 16 vCPUs (AMD EPYC).", "ωB97X-D3(BJ) saddle search and vibrations, and single points in four functionals, in PySCF (16 atoms): 1,408 s on 8 vCPUs (AMD EPYC).", "ωB97X-D3(BJ) relaxation of a complex, its vibrations, and single points in four functionals, in PySCF (16 atoms): 685 s on 8 vCPUs (AMD EPYC).", "CCSD(T) in a triple-zeta basis, and MP2 in that and a quadruple-zeta one, in PySCF, 2 runs (16 atoms): 1,248 to 2,169 s each on 16 vCPUs (AMD EPYC).", "CCSD(T) in a triple-zeta basis, and MP2 in that and a quadruple-zeta one, in PySCF (13 atoms): 349 s on 8 vCPUs (AMD EPYC).", "CCSD(T) in a triple-zeta basis, and MP2 in that and a quadruple-zeta one, in PySCF (3 atoms): 43 s on 4 vCPUs (AMD EPYC)."]}